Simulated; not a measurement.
{"formula": "Ba2As3O6Br", "space_group": "P2_1/m", "property": "effective masses", "method": {"name": "r²SCAN without spin–orbit coupling or phonons, as the bare bands' conductivity masses, averaged over each edge's carriers at 300 K", "program": "The DFT code and BoltzTraP2 26.3.1", "known_error": "In our tests against HSE06 with spin–orbit coupling, r²SCAN's mean masses were 8% off for the electrons of 12 semiconductors and 13% off for the holes of nine, which were mostly too light."}, "notes": ["A carrier's mass is the harmonic mean over directions.", "The distance to the next band is the least at one k-point, among the states within 0.1 eV of the edge.", "Coordinates of k are in the reciprocal axes of the conventional cell.", "The remaining notes are on the crystal's structure and ground state.", "The gap in r²SCAN is typically 20 to 30% too narrow, by our tests."], "caution": "Some of these results are doubtful; see the notes after them.", "values": {"electron_mass_mₑ": 1.7, "electron_masses_by_direction_mₑ": {"along b": 1.1, "at 18° from [10−1]": 2.4, "along [101]": 2.7}, "electron_density_of_states_mass_mₑ": 3.1, "effective_density_of_conduction_states_at_300_K_per_cm3": 1.4e+20, "conduction_bottom_at": "zone-boundary point k = (0.5, 0, 0)", "distance_to_the_next_conduction_band_eV": 0.03, "hole_mass_mₑ": 2.6, "hole_masses_by_direction_mₑ": {"at 16° from c": 1.2, "at 16° from the normal to the bc plane": 4.0, "along b": 11}, "hole_density_of_states_mass_mₑ": 3.9, "effective_density_of_valence_states_at_300_K_per_cm3": 2e+20, "valence_top_at": "zone-boundary point k = (0, 0, 0.5)", "distance_to_the_next_valence_band_eV": 0.06}, "structure": {"cell": {"a": 8.35, "b": 5.464, "c": 11.245, "beta": 106.81}, "sites": [["Ba", "2e", 0.0797, 0.25, 0.2115], ["Ba", "2e", 0.1629, 0.25, 0.614], ["As", "2e", 0.5999, 0.25, 0.8393], ["As", "2e", 0.6082, 0.25, 0.1772], ["As", "2e", 0.7174, 0.25, 0.5831], ["O", "2e", 0.7574, 0.25, 0.7631], ["O", "2e", 0.8023, 0.25, 0.2815], ["O", "4f", 0.145, 0.5118, 0.413], ["O", "4f", 0.4764, 0.0048, 0.7483], ["Br", "2e", 0.1764, 0.25, 0.9368]], "relaxed_in": "r²SCAN", "starting_structure": "a guess, made by putting other elements into another crystal's structure, and relaxing or resizing it with learned potentials"}, "ground_state": {"method": "r²SCAN", "program": "dft", "energy_above_hull_meV_per_atom": 0, "magnetic_order": "none"}, "notes_on_the_results": {"notes": ["HSE06 puts the conduction bottom near k = (0.5, 0.28, −0.03), so the electrons' masses may differ from these."]}, "run_times": {"this_property": ["r²SCAN single point with band energies, 5 runs (24 atoms, 24 k-points): from 12 s (bands at 39 k-points) to 67 s (bands at 320 k-points) on 16 vCPUs, summing to 3.5 min.", "BoltzTraP2, band interpolation and Boltzmann transport (24 atoms, 8 bands, 536 irreducible k-points): 4 s on 4 vCPUs (Intel Xeon).", "Together these used 56 vCPU-minutes."]}}